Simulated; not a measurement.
{"film": "amorphous In–Ga–Zn oxide (In:Ga:Zn = 1:3:2)", "defect": "one Cl in place of an O", "series": "Cl atoms in place of O in amorphous In–Ga–Zn oxide (In:Ga:Zn = 1:3:2), from site to site", "method": "Plane-wave PAW DFT in our DFT code, at the one k-point (¼, ¼, ¼) and at the film's own fixed lattice. r²SCAN found the structures, with the middle of a smooth cutoff at 330 eV in the searches and then at 540 eV. HSE06, DD-PBE0 and HISS are single points at those structures, at 510 eV. DD-PBE0 has 1/ε∞ = 0.294 of exact exchange, by the film's calculated ε∞, and HISS is a double range-separated hybrid. An even number of electrons was relaxed without spin, and then tested for a lower magnetic state in r²SCAN, but not in the hybrids. \"HSE06, relaxed\" is no single point, but has each structure converged again in HSE06. At each charge DFT relaxed starting structures about the site. Where a first round of those gave a form of the wanted sort, with an even number of electrons, a learned potential proposed more. The lowest form of that sort was taken, which needn't be the lowest in the cell. Where hops were searched, it then settled, step by step, into any lower minimum that it reaches with its charge kept, either over less than 0.2 eV or, if that minimum is no hop away, by a way no higher than its lowest hop. The film wasn't annealed about it. At +1 it's the ion Cl⁻ at the chosen O's site, or within 2.5 Å of it. At −1, r²SCAN searched for a form that traps two further electrons on metals, of which one lies within 4.2 Å of that site or of the ion. Where there is none, or the level (+1/−1) lies over the conduction edge, it's a shallow donor as far as this search shows, and any such trap is at most metastable. Its starts had the ion at or beside its site, so that form and level are for an ion that has had no time to diffuse away. Parting into a neutral vacancy and a distant ion is often lower, and is estimated apart, where both were calculated. That adds the vacancy's formation energy to that of the added ion that is its cell's lowest in r²SCAN, with no interaction or barrier. Charge 0 wasn't searched, since all three traps of one electron that we tested gave it to the band in a larger cell. A hop moves the defect by over 1.5 Å, or changes which anions are bonded to each other. It keeps its charge all the way, and in r²SCAN has a barrier back of at least 0.15 eV. Ways on which the charge leaves for a band weren't aimed at, and don't count. A move of under 2.5 Å counts only if the ion both loses a metal and gains one. Changing places with an O was hardly searched. A hop may only cross the void that it's in, and leaving that can take several times as much, so the lowest doesn't show how mobile it is. Its hops were aimed at places between the film's atoms. Most leave its own site vacant, though an O may move in. Those by way of a second vacancy, which may be far lower, weren't searched. A hop's barrier is r²SCAN's highest saddle over the start, with no zero-point energy or correction for images. Where it has several, those within 0.1 eV of that one were tested too, and some lower ones, as where its prefactor is large. Its rate adds the waiting time over any of them that lengthens the wait by a quarter or more in some method. An untested one may still be the slowest. A rate is along that one way, and counts no time in any minimum but the start. A hop's end may fall further. A single hop may be undone, so these aren't the activation energies of diffusion. Climbing-image nudged elastic bands (NEBs) ran towards the likeliest neighbouring minima. A saddle was sought at each hump, and any that converged was relaxed down both sides, until saddles, or NEBs with no hump, joined the two ends, or a few rounds had run. The lowest hops found are given, with each sort of end in turn. Rates are from harmonic transition-state theory with quantum modes and no thermal expansion, times Skodje and Truhlar's tunnelling factor for a parabolic barrier. A prefactor is one saddle's rate divided by exp(−barrier/kT), so it includes the zero-point energy, which the barrier leaves out. Every method's rate has r²SCAN's prefactor, in which any other mode within 15 cm⁻¹ of zero counts as 15. The modes are the whole cell's, at the lower cutoff. Structures and charges are r²SCAN's. A way that was still unjoined after a few rounds of NEBs was dropped, unless those put it under every joined hop, in which case more were run. In, Ga and Zn count as bonded to O, F or N within 2.65, 2.35 and 2.5 Å, and to Cl within 0.35 more. Two anions are bonded within 2.1 Å, or 2.3 with Cl. A metal's count of O leaves out an added O₂. Its bond to O is broken or made if it passes that length by 0.15 Å on both sides.", "film's_making": "The film is modelled by 8 cubic, periodic and stoichiometric cells of 168 atoms, with no surface and no hydrogen of their own. A learned potential cooled each from a melt, at 10 K/ps from 1,900 to 700 K, at no pressure. r²SCAN relaxed the cells to zero pressure, though a cube keeps a shear stress of about 1 GPa, and aged them: it put a vacancy (neutral, and +2) or a proton at each O, or a hydride beside each metal atom, relaxed, undid that and relaxed again, and kept any form that was over 0.04 eV lower with no O–O or metal–metal bond. A wider search can still find lower ones. A sputtered or ALD film isn't made so, and its structure may differ.", "known_errors": "At 14 sites of seven such defects in two compositions, r²SCAN's search was repeated with about twice the starts and paths. Two, of F and Cl in an O's place, found lower starts and hadn't ended. Of the others' 14 lowest barriers, eight stayed within 0.05 eV, and six fell, by 3 to 23%, so a lower hop is often missed. Converged again in cells four times as large, in r²SCAN at the lower cutoff, 13 barriers moved by 0.06 eV (root mean square; 4% of their mean), and one of them by about 20%. Another, which moves 26 atoms, didn't converge there. At the same structures, 94 r²SCAN barriers, none of them O₂'s, differed in VASP by 0.05 eV (root mean square; 4% of their mean), and the oxide ion's by 9%. Against the RPA at the same structures, 131 barriers of F, Cl, N₂ and the oxide ion differed by 8% in r²SCAN, 4% in HSE06, 5% in DD-PBE0 and 14% in HISS (root mean squares, over their mean of 1.3 eV). These defects' prefactors weren't tested, and nor was the harmonic approximation.", "lab_check": "We know of no measured barrier or rate that is surely this defect's, so these values are unchecked.", "cell": {"atoms": "In12 Ga36 Zn24 O96", "side_Å": 12.89, "film's_density_g/cm³": 5.48}, "site": "cell 5, site 78 (InGaZn2), an O that was chosen at random, apart from its cell's others", "charges": [{"charge": "+1", "start": {"it_is": "a chloride ion", "its_anions": [{"atom": "Cl", "its_metals_(and_how_many_O_each_has)": "Zn at 2.28 Å (3 O), In at 2.90 Å (5 O)", "Bader_charge_e": -0.67}]}, "search": "36 relaxations at neighbouring places, 29 NEBs and 34 saddles, some of which may be the same", "hops": [{"hop": "Cl shifts within its site", "its_move_Å": 2.19, "its_metals": {"kept": "Zn", "lost": "In", "gained": "GaZn"}, "from_its_site_at_the_start_and_the_end_Å": [2.3, 0.6], "an_O_ends_within_1_Å_of_where_it_was": false, "saddles_on_the_way": 3, "film's_change": {"furthest_move": "Cl by 2.19 Å", "move_over_0.5_Å": "1 Cl, 2 Ga, 2 Zn, 4 O and 1 In", "bonds_broken": "4 Ga–O and 2 Zn–O", "bonds_made": "1 In–O, 4 Ga–O and 2 Zn–O"}, "saddle": {"its_unstable_mode_moves_most": "Ga", "its_anions": [{"atom": "Cl", "its_metals_(and_how_many_O_each_has)": "Ga at 2.21 Å (4 O), Zn at 2.41 Å (3 O), In at 2.81 Å (5 O), Zn at 2.83 Å (4 O)", "Bader_charge_e": -0.63}], "moving_O's_metals": "Ga at 1.84 Å (4 O), Zn at 2.01 Å (4 O), Ga at 2.11 Å (5 O), Zn at 2.12 Å (4 O)", "atoms_within_3.5_Å_of_the_moving_O_xyz": "O 0.00 0.00 0.00; Ga 0.95 -1.06 1.16; Zn -1.15 1.50 0.69; Ga 1.41 0.68 -1.42; Zn -1.77 -0.66 -0.95; O 2.60 -0.20 -0.10; O -2.30 1.16 -0.87; O 0.23 1.81 -2.45; Cl 1.57 -2.62 -0.28; O -0.23 3.14 0.22; O -0.54 -2.33 2.23; O -1.33 -1.73 -2.48; O 1.97 -0.73 2.66; O -1.99 1.32 2.40; O 2.29 2.30 -0.97; O -2.91 -1.75 0.22", "imaginary_wavenumber_cm⁻¹": 102}, "end": {"it_is": "a chloride ion", "its_anions": [{"atom": "Cl", "its_metals_(and_how_many_O_each_has)": "Ga at 2.14 Å (3 O), Zn at 2.59 Å (4 O), Zn at 2.67 Å (4 O)", "Bader_charge_e": -0.62}]}, "end_over_the_start_eV": {"r²SCAN": 0.13, "HSE06": 0.19, "DD-PBE0": 0.18, "HISS": 0.2, "HSE06, relaxed": 0.24}, "barrier_eV": {"r²SCAN": 0.55, "HSE06": 0.67, "DD-PBE0": 0.7, "HISS": 0.81, "HSE06, relaxed": 0.71}, "barrier's_range_across_methods": {"eV": 0.26, "percent_of_their_mean": 38}, "zero-point_change_eV": -0.07, "rates": {"100 °C": {"prefactor_THz": 150.0, "log10_of_the_rate_per_second": {"r²SCAN": 6.8, "HSE06": 5.2, "DD-PBE0": 4.7, "HISS": 3.2, "HSE06, relaxed": 4.6}, "range_in_decades": 3.6}, "250 °C": {"prefactor_THz": 120.0, "log10_of_the_rate_per_second": {"r²SCAN": 8.8, "HSE06": 7.6, "DD-PBE0": 7.3, "HISS": 6.3, "HSE06, relaxed": 7.2}, "range_in_decades": 2.5}, "400 °C": {"prefactor_THz": 100.0, "log10_of_the_rate_per_second": {"r²SCAN": 9.9, "HSE06": 9.0, "DD-PBE0": 8.7, "HISS": 7.9, "HSE06, relaxed": 8.7}, "range_in_decades": 2.0}}}], "barriers_of_the_other_hops_that_were_found,_in_r²SCAN_at_the_lower_cutoff_eV": [0.55, 1.76, 2.17, 2.37, 2.71], "notes": ["r²SCAN's search also met a minimum 0.82 eV under the start, with the defect 4.1 Å away and 16 of the atoms moved by over 0.5 Å. That may be a gain of the film's own."]}], "note_on_the_runs": "A run of rough relaxations has up to four, with the time of all and the steps of the longest.", "run_times": ["rough r²SCAN relaxations of a search, in our DFT code, 10 runs (168 atoms): 501 to 1,028 s each on 4 vCPUs (AMD EPYC, AMD EPYC 9755, Intel Xeon).", "rough r²SCAN bands, with their saddles and descents, in our DFT code, 29 runs (168 atoms): 467 to 5,623 s each on 4 vCPUs (AMD EPYC, AMD EPYC 9755, Intel Xeon).", "r²SCAN saddle search and single point, in our DFT code (168 atoms): 269 s on 8 vCPUs (AMD EPYC 9755).", "single points in HSE06, DD-PBE0, HISS, with the search for lower states, in our DFT code, 2 runs (168 atoms): 39 to 60 s each on one H100.", "HSE06 saddle search and single point, in our DFT code (168 atoms): 55 s on one H100.", "r²SCAN relaxation and single point, in our DFT code (168 atoms): 515 s on 8 vCPUs (Intel Xeon).", "HSE06 relaxation and single point, in our DFT code (168 atoms): 23 s on one H100.", "the whole cell's rough r²SCAN force constants, by finite differences, in our DFT code, 2 runs (168 atoms): 193 to 200 s each on one H100."]}